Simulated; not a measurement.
{"material": "Pm-3m ScAl₃(110) on C2/m PaOBr₃(001)", "family": "metals on semiconductors and insulators", "design": {"substrate": "PaOBr3", "film": "ScAl3", "fit": 1}, "method": "One abrupt interface between two stoichiometric slabs in vacuum, at 0 K, with the film strained to the substrate. Indices are on the axes of each space group's standard setting. Each crystal was relaxed beforehand in r²SCAN+rVV10 in VASP. The learned potential PET-MAD ranked its faces and endings, and with D3 chose the arrangement, and but for magnetic metals and some other magnets set the film's thinning and inner displacements and each slab's far face, which DFT holds as they are. r²SCAN+rVV10 in our DFT code (PAW, 480 eV, dipole correction) relaxed up to 6 Å on each side of the interface, and the same atoms of each slab alone, for up to three pairs of endings. The values are those of the pair with the highest work of separation less the cost of its two cuts, which is the potential's less what the bare slabs gain in DFT. Band edges are those of the unstrained bulk crystals in HSE06, plus any spin–orbit shift from r²SCAN in VASP, lined up by the atoms' potentials in each slab's middle, and followed to the interface along any field there.", "check_against_measurements": {"summary": "The barriers were compared with published measurements on 249 pairs, whatever face was measured and with a pair's two barriers related by its measured gap, and were 0.45 eV off for electrons and 0.53 for holes (root mean square), with the largest misses on wide gaps. Their differences between two substrates under one metal beat predicting none, though for electrons only narrowly without the gaps of over 5 eV, but those between two metals on one substrate didn't: they were 0.44 eV off against 0.38, though 70% of those measured at 0.2 eV or more had the right sign. The works were compared with those of 62 pairs, mostly from liquid drops on ceramics or glass and then raised by 28% (the median by which the solid metals' calculated surface energies exceed their liquids' measured surface tensions), and were 0.76 J/m² too high on average, most of all on nitrides, SiC and diamond, and their differences were worse than predicting none (1.04 against 0.54 J/m²). The dipole is unchecked. Where two metals' barriers were calculated to differ by 0.65 eV or more, the measured difference was typically a third of that, so a ranking of metals is the calculation's, and may not hold in real contacts. The 25 electron barriers that were calculated at 0.6 eV or less, with 1.5 eV or more for holes, were 0.5 eV too low on average. About a fifth of the library was added after this comparison: most of its magnets, ordered alloys and semimetals, every crystal of over 24 atoms, and those with Pr, Nd or a noble gas. Eleven electron barriers with those metals, seven of them Cr's, were then 0.77 eV off, or 0.43 without Cr on BN, which was 2.2 eV too low. Three more were stopped unfinished.", "properties": {"electron barrier": {"bar": "missed, with an error in a change of substrate of 0.63 eV, against a bar of 0.40 and 1.31 for predicting no change", "least_change_taken_as_resolved": "0.65 eV"}, "hole barrier": {"bar": "missed, with an error in a change of substrate of 0.80 eV, against a bar of 0.40 and 1.71 for predicting no change", "least_change_taken_as_resolved": "0.8 eV"}}, "failed": {"a barrier's change between two metals on one substrate": "an error of 0.44 eV, against a bar of 0.40 and 0.38 for predicting no change", "work of separation": "an error in a change of 1.04 J/m², against a bar of 0.45 and 0.54 for predicting no change"}}, "known_limit": "Against measurements of liquid metals on crystals with a gap, this method's works of separation did worse than predicting no change. They are those of ideal, clean faces, and can be many times the measured ones, above all on diamond, SiC and nitrides.", "warnings": ["Nothing tests how far the two crystals would react in time, or whether this interface could be grown. Other faces, endings or oxygen contents can give very different values."], "caution": "Some of these results are doubtful; see the notes after them.", "substrate": {"formula": "PaOBr3", "space_group": "C2/m", "lattice_lengths_A": [17.25, 3.999, 9.626], "face": "(001)", "cells_in_the_ending": 1, "outer_planes_before_relaxing": "Br, PaBr at 2.0 Å, Br at 2.2 Å", "on_the_relaxed_bare_face": "each element's outermost atom lies at a depth of 0.0 Å for Br, 2.2 Å for Pa and 3.0 Å for O", "hse06_gap_eV": 2.8, "r2scan_rvv10_gap_without_spin_orbit_coupling_eV": 2.04, "spin_orbit_coupling_included": true, "bare_ionisation_energy_eV": 7.63, "bare_electron_affinity_eV": 4.83}, "film": {"formula": "ScAl3", "space_group": "Pm-3m", "lattice_lengths_A": [4.079, 4.079, 4.079], "face": "(110)", "cells_in_the_ending": 1, "outer_planes_before_relaxing": "ScAl, Al₂ at 1.4 Å, ScAl at 2.9 Å", "on_the_relaxed_bare_face": "each element's outermost atom lies at a depth of 0.0 Å for Sc and 0.0 Å for Al", "note": "The lattice lengths are the unstrained crystal's, and the bare levels the strained film's.", "bare_work_function_eV": 3.52}, "fit": "3 cells of ScAl₃(110) on 2 of PaOBr₃(001), with [001] along [010], in 69.0 Å² and 108 atoms; the film is strained by −0.3% and −2.0% in the plane and +0.9% along its normal", "values": {"electron_barrier_eV": 0.47, "hole_barrier_eV": 2.33, "work_of_separation_J_per_m2": 0.59, "shortest_distance_across_A": 2.57, "interface_dipole_eV": -1.78}, "standard_errors": {"electron_barrier_eV": 0.2, "hole_barrier_eV": 0.2, "interface_dipole_eV": 0.2}, "definitions": {"electron_barrier_eV": "The substrate's conduction edge less the Fermi level.", "hole_barrier_eV": "The Fermi level less the substrate's valence edge.", "work_of_separation_J_per_m2": "The energy to part the interface into two relaxed slabs, with the film still strained.", "shortest_distance_across_A": "The shortest distance between an atom of the substrate and one of the film.", "interface_dipole_eV": "How far joining raises the film's levels against the substrate's, from where a common vacuum level puts them.", "standard_errors": "Rough allowances for tied endings, a field in a slab, charge in r²SCAN's bands or a semimetal's gap on the k-mesh. They aren't statistical, and leave out the method's own error."}, "search": ["the learned potential PET-MAD, with D3's dispersion, relaxed 32 placings of 2 pairs of endings, and has a work of separation of 1.02 J/m² for this one", "PaOBr₃ ends, before relaxing and in one cell of its face, in Br, PaBr at 2.0 Å, Br at 2.2 Å", "ScAl₃ ends, before relaxing and in one cell of its face, in ScAl, Al₂ at 1.4 Å, ScAl at 2.9 Å"], "other_endings": ["in the same DFT with ScAl₃ ending in Al₂, ScAl at 1.4 Å, Al₂ at 2.9 Å, which ranks 0.29 J/m² behind: electron barrier 0.50 eV, hole barrier 2.31 eV, dipole −1.22 eV and work of separation 0.30 J/m², with a bare work function of 4.11 eV for ScAl₃ and Al–Br nearest across (its joined cell's furthest atom, of Br, moved 1.61 Å; less sure, for charge in r²SCAN's own bands and a rearranged joined cell)"], "bonding": "shortest distance across 2.57 Å (Al–Br, the film's atom first); contacts within 1.17 times their covalent radii and 0.7 Å of both atoms' shortest: Al–Br 1.4 per nm² at 2.57 Å, Sc–Br 7.2 per nm² at 2.85–2.97 Å", "structure": {"cell_A": [[3.999, 0.0, 0.0], [0.0, 17.25, 0.0], [0.0, 0.0, 50.4]], "symbols": "Br Br Pa Br O O Br Pa Br Br Br Br Pa Br O O Br Pa Br Br Br Br Pa Br O O Br Pa Br Br Br Br Pa Br O O Br Pa Br Br Br Br Pa Br O O Br Pa Br Br Br Br Pa Br O O Br Pa Br Br Al Al Sc Al Al Al Sc Al Al Al Sc Al Al Al Sc Al Al Al Sc Al Al Al Sc Al Al Al Sc Al Al Al Sc Al Al Al Sc Al Al Al Sc Al Al Al Sc Al Al Al Sc Al", "substrate_atoms": 60, "positions_from_the_learned_potential_A": [[2.0, 1.9, 6.7], [2.0, 7.73, 8.71], [3.99, 1.77, 8.9], [0.01, 4.44, 9.01], [1.99, 1.73, 9.78], [4.0, 1.59, 11.31], [0.0, 7.5, 12.12], [2.0, 1.54, 12.21], [2.0, 4.18, 12.48], [0.0, 1.41, 14.35], [2.0, 6.46, 15.39], [0.0, 3.68, 17.26], [0.0, 6.33, 17.54], [2.0, 0.36, 17.63], [2.0, 6.29, 18.41], [4.0, 6.08, 19.84], [2.0, 3.38, 20.62], [2.0, 6.04, 20.71], [4.0, 0.06, 20.99], [0.0, 5.91, 22.86], [4.0, 2.34, 23.9], [0.0, 8.18, 25.77], [2.0, 2.2, 26.05], [2.0, 4.87, 26.13], [0.0, 2.15, 27.01], [2.0, 1.94, 28.5], [2.01, 7.36, 28.77], [4.0, 1.75, 29.22], [0.02, 4.34, 30.13], [2.01, 1.14, 31.56], [4.0, 10.52, 6.7], [0.0, 16.35, 8.71], [1.99, 10.39, 8.9], [2.01, 13.06, 9.01], [3.99, 10.36, 9.78], [2.0, 10.22, 11.31], [2.0, 16.12, 12.12], [4.0, 10.16, 12.21], [4.0, 12.81, 12.48], [2.0, 10.03, 14.35], [4.0, 15.08, 15.39], [2.0, 12.31, 17.26], [2.0, 14.95, 17.54], [4.0, 8.99, 17.63], [0.0, 14.92, 18.41], [2.0, 14.7, 19.84], [0.0, 12.0, 20.62], [4.0, 14.66, 20.71], [2.0, 8.68, 20.99], [2.0, 14.53, 22.86], [2.0, 10.96, 23.9], [2.0, 16.81, 25.77], [0.0, 10.83, 26.05], [4.0, 13.49, 26.13], [2.0, 10.66, 27.09], [3.99, 10.53, 28.72], [0.01, 16.31, 29.16], [2.0, 9.97, 29.21], [2.0, 12.27, 31.17], [0.0, 8.65, 31.4], [2.02, 5.31, 43.7], [2.02, 2.31, 43.7], [0.02, 3.81, 42.25], [0.02, 6.69, 42.46], [2.02, 2.36, 40.86], [2.02, 5.27, 40.86], [0.02, 6.69, 39.39], [0.02, 3.81, 39.38], [2.02, 5.27, 37.92], [2.02, 2.36, 37.92], [0.02, 3.83, 36.56], [0.02, 6.68, 36.44], [2.02, 2.39, 35.04], [2.02, 5.25, 34.95], [0.02, 6.7, 33.48], [0.02, 3.82, 33.65], [2.02, 16.81, 43.7], [2.02, 13.81, 43.7], [0.02, 15.31, 42.25], [0.02, 0.94, 42.46], [2.02, 13.86, 40.86], [2.02, 16.77, 40.86], [0.02, 0.94, 39.39], [0.02, 15.31, 39.38], [2.02, 16.76, 37.91], [2.02, 13.85, 37.9], [0.02, 15.31, 36.55], [0.02, 0.94, 36.47], [2.02, 13.9, 34.93], [2.02, 16.74, 35.02], [0.02, 0.95, 33.49], [0.02, 15.34, 33.59], [2.02, 11.06, 43.7], [2.02, 8.06, 43.7], [0.02, 9.56, 42.25], [0.02, 12.44, 42.46], [2.02, 8.11, 40.86], [2.02, 11.02, 40.86], [0.02, 12.44, 39.39], [0.02, 9.56, 39.38], [2.02, 11.02, 37.9], [2.02, 8.12, 37.92], [0.02, 9.55, 36.53], [0.02, 12.44, 36.39], [2.02, 8.13, 34.96], [2.02, 11.07, 34.93], [0.02, 12.52, 33.27], [0.02, 9.68, 33.74]], "relaxed_positions_A": [[2.0, 1.9, 6.7], [2.0, 7.73, 8.71], [3.99, 1.77, 8.9], [0.01, 4.44, 9.01], [1.99, 1.73, 9.78], [4.0, 1.59, 11.31], [0.0, 7.5, 12.12], [2.0, 1.54, 12.21], [2.0, 4.18, 12.48], [0.0, 1.41, 14.35], [2.0, 6.46, 15.39], [0.0, 3.68, 17.26], [0.0, 6.33, 17.54], [2.0, 0.36, 17.63], [2.0, 6.29, 18.41], [4.0, 6.08, 19.84], [2.0, 3.38, 20.62], [2.0, 6.04, 20.71], [4.0, 0.06, 20.99], [0.0, 5.91, 22.86], [4.0, 2.34, 23.9], [0.0, 8.18, 25.77], [2.0, 2.2, 26.05], [2.0, 4.87, 26.13], [0.0, 2.12, 26.96], [2.0, 1.89, 28.4], [2.0, 7.35, 28.77], [4.0, 1.68, 29.15], [0.01, 4.24, 30.1], [2.01, 1.11, 31.43], [4.0, 10.52, 6.7], [0.0, 16.35, 8.71], [1.99, 10.39, 8.9], [2.01, 13.06, 9.01], [3.99, 10.36, 9.78], [2.0, 10.22, 11.31], [2.0, 16.12, 12.12], [4.0, 10.16, 12.21], [4.0, 12.81, 12.48], [2.0, 10.03, 14.35], [4.0, 15.08, 15.39], [2.0, 12.31, 17.26], [2.0, 14.95, 17.54], [4.0, 8.99, 17.63], [0.0, 14.92, 18.41], [2.0, 14.7, 19.84], [0.0, 12.0, 20.62], [4.0, 14.66, 20.71], [2.0, 8.68, 20.99], [2.0, 14.53, 22.86], [2.0, 10.96, 23.9], [2.0, 16.81, 25.77], [0.0, 10.83, 26.05], [4.0, 13.49, 26.13], [2.0, 10.61, 27.01], [4.0, 10.54, 28.62], [0.01, 16.24, 29.06], [2.0, 10.0, 29.14], [2.01, 12.21, 31.16], [0.01, 8.78, 31.39], [2.01, 5.36, 43.74], [2.01, 2.35, 43.74], [0.01, 3.86, 42.29], [0.02, 6.73, 42.5], [2.02, 2.4, 40.9], [2.02, 5.32, 40.9], [0.01, 6.74, 39.43], [0.02, 3.86, 39.42], [2.01, 5.31, 37.94], [2.01, 2.4, 37.94], [0.02, 3.87, 36.57], [0.02, 6.73, 36.48], [2.01, 2.43, 35.03], [2.01, 5.3, 34.99], [0.02, 6.77, 33.52], [0.02, 3.88, 33.66], [2.01, 16.86, 43.74], [2.01, 13.85, 43.74], [0.01, 15.36, 42.29], [0.02, 0.98, 42.5], [2.02, 13.9, 40.9], [2.02, 16.82, 40.9], [0.01, 0.99, 39.43], [0.02, 15.36, 39.42], [2.01, 16.82, 37.93], [2.01, 13.9, 37.92], [0.02, 15.36, 36.56], [0.02, 0.99, 36.48], [2.01, 13.94, 34.96], [2.01, 16.8, 35.02], [0.01, 1.0, 33.47], [0.01, 15.38, 33.63], [2.01, 11.11, 43.74], [2.01, 8.1, 43.74], [0.01, 9.61, 42.29], [0.02, 12.48, 42.5], [2.02, 8.15, 40.9], [2.02, 11.07, 40.9], [0.01, 12.49, 39.43], [0.02, 9.61, 39.42], [2.01, 11.07, 37.94], [2.01, 8.16, 37.95], [0.02, 9.61, 36.56], [0.02, 12.49, 36.44], [2.01, 8.17, 35.02], [2.01, 11.11, 34.99], [0.02, 12.53, 33.33], [0.02, 9.69, 33.79]], "largest_force_eV_per_A": 0.044}, "notes_on_the_results": {"warnings": ["The Fermi level has reached r²SCAN's own conduction band, whose carriers hold it back, so the barriers are less sure. The edges are read just behind the relaxed atoms.", "The joined cell has rearranged, moving an atom of Br in PaOBr₃ by 1.9 Å, and another search could end elsewhere."]}, "run_times": ["structure search with the learned potential PET-MAD and D3 (108 atoms): 259 s on 16 vCPUs (AMD EPYC).", "r²SCAN+rVV10 potentials and edges of a bulk crystal in our DFT code (10 atoms): 23 s on 16 vCPUs (AMD EPYC).", "HSE06 band edges of a bulk crystal in our DFT code (10 atoms): 39 s on 16 vCPUs (AMD EPYC).", "r²SCAN+rVV10 relaxation of a slab in our DFT code, 3 runs (60 to 108 atoms): 712 to 4,489 s each on 16 vCPUs (Intel Xeon).", "r²SCAN+rVV10 single point of a slab in our DFT code, 3 runs (60 to 108 atoms): 308 to 2,091 s each on 16 vCPUs (Intel Xeon).", "r²SCAN+rVV10 relaxation of a slab in our DFT code, 2 runs (48 atoms): 41 to 45 s each on 16 vCPUs (Intel Xeon).", "r²SCAN+rVV10 single point of a slab in our DFT code, 2 runs (48 atoms): 35 s each on 16 vCPUs (Intel Xeon)."]}